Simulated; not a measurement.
{"material": "R3m BaTiO₃(11-20) on Pnma YScO₃(001)", "family": "junctions of semiconductors and insulators", "design": {"substrate": "YScO3", "film": "BaTiO3 R3m", "fit": 1}, "method": "One abrupt interface between two stoichiometric slabs in vacuum, at 0 K, with the film strained to the substrate. Indices are on the axes of each space group's standard setting. Each crystal was relaxed beforehand in r²SCAN+rVV10 in VASP. The learned potential PET-MAD ranked its faces and endings, and with D3 chose the arrangement, and but for magnetic metals and some other magnets set the film's thinning and inner displacements and each slab's far face, which DFT holds as they are. r²SCAN+rVV10 in our DFT code (PAW, 480 eV, dipole correction) relaxed up to 6 Å on each side of the interface, and the same atoms of each slab alone, for up to three pairs of endings. The values are those of the pair with the highest work of separation less the cost of its two cuts, which is the potential's less what the bare slabs gain in DFT. Band edges are those of the unstrained bulk crystals in HSE06, plus any spin–orbit shift from r²SCAN in VASP, lined up by the atoms' potentials in each slab's middle, and followed to the interface along any field there.", "check_against_measurements": {"summary": "The valence offsets were compared with published measurements on 103 pairs, whatever face was measured, and the conduction offsets on 40, many of them derived from measured gaps. They were 0.91 and 0.93 eV off (root mean square). Half of the valence offsets were within 0.38 eV, but 19 missed by over 1 eV, and the worst by 3.9 eV. Sorted afterwards, those with a face that is said to be made neutral by a partly filled plane, or with a warning of a field, did no better than predicting no change, and those with a gap of over 6 eV were about 1.2 eV off. The work and the dipole are unchecked. About a fifth of the library was added after this comparison: most of its magnets, ordered alloys and semimetals, every crystal of over 24 atoms, and those with Pr, Nd or a noble gas.", "properties": {"valence offset": {"bar": "missed, with a mean error in a change of 0.92 eV, against a bar of 0.35 and 1.76 for predicting no change", "least_change_taken_as_resolved": "0.95 eV"}, "conduction offset": {"bar": "missed, with a mean error in a change of 0.70 eV, against a bar of 0.35 and 1.42 for predicting no change", "least_change_taken_as_resolved": "0.95 eV"}}}, "warnings": ["Nothing tests how far the two crystals would react in time, or whether this interface could be grown. Other faces, endings or oxygen contents can give very different values."], "caution": "Some of these results are doubtful; see the notes after them.", "substrate": {"formula": "YScO3", "space_group": "Pnma", "lattice_lengths_A": [5.715, 7.888, 5.417], "face": "(001)", "cells_in_the_ending": 1, "outer_planes_before_relaxing": "O₂, O at 0.3 Å, Y₂Sc₂ at 1.0 Å, O at 1.7 Å", "on_the_relaxed_bare_face": "each element's outermost atom lies at a depth of 0.0 Å for O, 0.7 Å for Y and 0.8 Å for Sc", "hse06_gap_eV": 6.3, "r2scan_rvv10_gap_without_spin_orbit_coupling_eV": 5.03, "spin_orbit_coupling_included": true, "bare_ionisation_energy_eV": 6.72, "bare_electron_affinity_eV": 0.42}, "film": {"formula": "BaTiO3", "space_group": "R3m", "lattice_lengths_A": [5.654, 5.654, 6.944], "face": "(11-20)", "cells_in_the_ending": 1, "outer_planes_before_relaxing": "O, BaTiO at 1.4 Å, O₂ at 2.8 Å (the cut goes through a plane of O₂, and leaves it partly filled, with O)", "on_the_relaxed_bare_face": "each element's outermost atom lies at a depth of 0.0 Å for O, 1.1 Å for Ba and 1.2 Å for Ti", "note": "The lattice lengths are the unstrained crystal's, and the bare levels the strained film's.", "hse06_gap_eV": 3.67, "r2scan_rvv10_gap_without_spin_orbit_coupling_eV": 2.6, "spin_orbit_coupling_included": true, "bare_ionisation_energy_eV": 7.06, "bare_electron_affinity_eV": 3.4}, "fit": "2 cells of BaTiO₃(11-20) on 1 of YScO₃(001), with [1-102] along [100], in 45.1 Å² and 140 atoms; the film is strained by +0.9% and −1.4% in the plane and +0.7% along its normal", "values": {"valence_offset_eV": -0.57, "conduction_offset_eV": -3.21, "work_of_separation_J_per_m2": 2.73, "shortest_distance_across_A": 2.05, "interface_dipole_eV": -0.23, "alignment": "staggered (type II), with the lower conduction edge in BaTiO₃ and the higher valence edge in YScO₃"}, "standard_errors": {}, "definitions": {"valence_offset_eV": "The film's valence edge less the substrate's.", "conduction_offset_eV": "The film's conduction edge less the substrate's.", "work_of_separation_J_per_m2": "The energy to part the interface into two relaxed slabs, with the film still strained.", "shortest_distance_across_A": "The shortest distance between an atom of the substrate and one of the film.", "interface_dipole_eV": "How far joining raises the film's levels against the substrate's, from where a common vacuum level puts them."}, "search": ["the learned potential PET-MAD, with D3's dispersion, relaxed 32 placings, and has a work of separation of 2.87 J/m² for this one", "YScO₃ ends, before relaxing and in one cell of its face, in O₂, O at 0.3 Å, Y₂Sc₂ at 1.0 Å, O at 1.7 Å", "BaTiO₃ ends, before relaxing and in one cell of its face, in O, BaTiO at 1.4 Å, O₂ at 2.8 Å (the cut goes through a plane of O₂, and leaves it partly filled, with O)"], "other_endings": [], "bonding": "shortest distance across 2.05 Å (Ti–O, the film's atom first); contacts within 1.17 times their covalent radii and 0.7 Å of both atoms' shortest: Ti–O 4.4 per nm² at 2.05 Å, O–Sc 4.4 per nm² at 2.13 Å, O–Y 8.9 per nm² at 2.34–2.79 Å, Ba–O 2.2 per nm² at 2.57 Å", "structure": {"cell_A": [[5.715, 0.0, 0.0], [0.0, 7.888, 0.0], [0.0, 0.0, 51.2]], "symbols": "O O O Y Sc Sc Y O O O O O O Y Sc Sc Y O O O O O O Y Sc Sc Y O O O O O O Y Sc Sc Y O O O O O O Y Sc Sc Y O O O O O O Y Sc Sc Y O O O O O O Y Sc Sc Y O O O O Ba Ti O O O Ba Ti O O O Ba Ti O O O Ba Ti O O O Ba Ti O O O Ba Ti O O O Ba Ti O O O Ba Ti O O O Ba Ti O O O Ba Ti O O O Ba Ti O O O Ba Ti O O O Ba Ti O O O Ba Ti O O", "substrate_atoms": 70, "positions_from_the_learned_potential_A": [[2.09, 3.76, 6.56], [2.09, 0.18, 6.56], [0.33, 5.92, 6.83], [3.08, 1.97, 7.3], [0.22, 7.85, 7.35], [0.22, 3.98, 7.34], [2.61, 5.92, 7.33], [5.35, 1.97, 7.59], [4.06, 4.49, 8.41], [4.07, 7.34, 8.42], [1.08, 4.36, 9.1], [1.09, 7.46, 9.1], [2.53, 1.97, 9.37], [5.36, 5.91, 9.88], [2.9, 7.87, 10.05], [2.9, 3.96, 10.05], [0.38, 1.97, 10.16], [3.2, 5.92, 10.75], [4.61, 3.38, 11.09], [4.61, 0.57, 11.09], [1.76, 3.41, 11.72], [1.76, 0.53, 11.72], [0.33, 5.92, 12.04], [3.22, 1.97, 12.64], [0.0, 0.0, 12.75], [0.0, 3.94, 12.75], [2.49, 5.92, 12.85], [5.39, 1.97, 13.45], [3.96, 4.48, 13.77], [3.96, 7.36, 13.77], [1.1, 4.48, 14.43], [1.1, 7.36, 14.43], [2.53, 1.97, 14.75], [5.35, 5.92, 15.35], [2.86, 0.0, 15.46], [2.86, 3.94, 15.46], [0.36, 1.97, 15.56], [3.18, 5.92, 16.16], [4.61, 3.41, 16.48], [4.61, 0.53, 16.48], [1.76, 3.41, 17.14], [1.76, 0.53, 17.14], [0.33, 5.92, 17.46], [3.22, 1.97, 18.06], [0.0, 0.0, 18.16], [0.0, 3.94, 18.16], [2.49, 5.92, 18.27], [5.39, 1.97, 18.87], [3.96, 4.48, 19.19], [3.96, 7.36, 19.19], [1.14, 4.5, 19.81], [1.14, 7.33, 19.81], [2.54, 1.97, 20.17], [5.34, 5.92, 20.78], [2.86, 0.0, 20.88], [2.86, 3.94, 20.88], [0.37, 1.97, 20.98], [3.16, 5.92, 21.67], [4.73, 3.62, 21.71], [4.74, 0.32, 21.71], [1.75, 3.38, 22.54], [1.76, 0.56, 22.54], [0.32, 5.92, 23.04], [2.96, 1.97, 23.8], [5.64, 0.02, 23.48], [5.64, 3.92, 23.48], [2.52, 5.92, 23.77], [5.21, 1.97, 23.89], [3.87, 4.23, 24.73], [3.88, 7.6, 24.73], [1.23, 3.95, 44.64], [5.51, 5.92, 43.58], [2.43, 3.94, 43.4], [2.84, 5.93, 43.49], [1.31, 3.95, 41.98], [4.25, 3.96, 42.09], [2.66, 5.91, 40.59], [5.42, 3.9, 40.65], [5.59, 5.95, 40.64], [4.18, 3.96, 39.23], [1.33, 3.96, 39.18], [5.51, 5.9, 37.78], [2.57, 3.89, 37.78], [2.72, 5.95, 37.78], [1.33, 3.96, 36.38], [4.18, 3.96, 36.33], [2.65, 5.9, 34.93], [5.43, 3.89, 34.93], [5.58, 5.95, 34.93], [4.18, 3.96, 33.53], [1.33, 3.96, 33.48], [5.51, 5.9, 32.08], [2.57, 3.89, 32.08], [2.72, 5.95, 32.08], [1.32, 3.96, 30.69], [4.18, 3.96, 30.61], [2.65, 5.9, 29.26], [5.45, 3.9, 29.24], [5.6, 5.93, 29.2], [4.21, 3.89, 27.8], [1.36, 3.88, 27.81], [5.47, 5.91, 26.45], [2.6, 3.99, 26.37], [2.73, 5.92, 26.52], [1.26, 4.14, 25.12], [1.23, 0.01, 44.64], [5.51, 1.97, 43.58], [2.43, 0.0, 43.4], [2.84, 1.98, 43.49], [1.31, 0.01, 41.98], [4.25, 0.01, 42.09], [2.66, 1.96, 40.59], [5.42, 7.85, 40.65], [5.59, 2.0, 40.64], [4.18, 0.02, 39.23], [1.33, 0.02, 39.18], [5.51, 1.95, 37.78], [2.57, 7.83, 37.78], [2.72, 2.0, 37.78], [1.33, 0.02, 36.38], [4.18, 0.02, 36.33], [2.65, 1.95, 34.93], [5.43, 7.83, 34.93], [5.58, 2.0, 34.93], [4.18, 0.02, 33.53], [1.33, 0.02, 33.48], [5.51, 1.95, 32.08], [2.57, 7.83, 32.08], [2.72, 2.0, 32.08], [1.31, 7.89, 30.69], [4.18, 7.89, 30.61], [2.67, 1.96, 29.25], [5.45, 7.87, 29.24], [5.6, 1.99, 29.27], [4.21, 0.05, 27.8], [1.36, 0.06, 27.81], [5.58, 1.97, 26.45], [2.6, 7.83, 26.37], [2.76, 1.97, 26.11], [1.26, 7.68, 25.12]], "relaxed_positions_A": [[2.09, 3.76, 6.56], [2.09, 0.18, 6.56], [0.33, 5.92, 6.83], [3.08, 1.97, 7.3], [0.22, 7.85, 7.35], [0.22, 3.98, 7.34], [2.61, 5.92, 7.33], [5.35, 1.97, 7.59], [4.06, 4.49, 8.41], [4.07, 7.34, 8.42], [1.08, 4.36, 9.1], [1.09, 7.46, 9.1], [2.53, 1.97, 9.37], [5.36, 5.91, 9.88], [2.9, 7.87, 10.05], [2.9, 3.96, 10.05], [0.38, 1.97, 10.16], [3.2, 5.92, 10.75], [4.61, 3.38, 11.09], [4.61, 0.57, 11.09], [1.76, 3.41, 11.72], [1.76, 0.53, 11.72], [0.33, 5.92, 12.04], [3.22, 1.97, 12.64], [0.0, 0.0, 12.75], [0.0, 3.94, 12.75], [2.49, 5.92, 12.85], [5.39, 1.97, 13.45], [3.96, 4.48, 13.77], [3.96, 7.36, 13.77], [1.1, 4.48, 14.43], [1.1, 7.36, 14.43], [2.53, 1.97, 14.75], [5.35, 5.92, 15.35], [2.86, 0.0, 15.46], [2.86, 3.94, 15.46], [0.36, 1.97, 15.56], [3.18, 5.92, 16.16], [4.61, 3.41, 16.48], [4.61, 0.53, 16.48], [1.76, 3.41, 17.14], [1.76, 0.53, 17.14], [0.33, 5.92, 17.46], [3.22, 1.97, 18.06], [0.0, 0.0, 18.16], [0.0, 3.94, 18.16], [2.49, 5.92, 18.27], [5.39, 1.97, 18.87], [3.96, 4.48, 19.19], [3.96, 7.36, 19.19], [1.13, 4.5, 19.83], [1.13, 7.34, 19.83], [2.54, 1.97, 20.18], [5.34, 5.92, 20.77], [2.86, 0.0, 20.87], [2.86, 3.94, 20.87], [0.37, 1.97, 20.97], [3.16, 5.92, 21.67], [4.73, 3.61, 21.73], [4.73, 0.34, 21.73], [1.76, 3.39, 22.55], [1.76, 0.55, 22.56], [0.31, 5.92, 23.03], [2.99, 1.97, 23.77], [5.65, 0.02, 23.48], [5.65, 3.92, 23.48], [2.52, 5.92, 23.75], [5.24, 1.97, 23.91], [3.87, 4.23, 24.75], [3.87, 7.6, 24.75], [1.25, 3.95, 44.64], [5.54, 5.92, 43.58], [2.46, 3.95, 43.39], [2.87, 5.93, 43.48], [1.34, 3.96, 41.97], [4.27, 3.96, 42.08], [2.69, 5.91, 40.58], [5.45, 3.9, 40.64], [5.61, 5.95, 40.63], [4.21, 3.96, 39.22], [1.35, 3.96, 39.17], [5.53, 5.9, 37.77], [2.6, 3.89, 37.77], [2.75, 5.95, 37.77], [1.35, 3.96, 36.37], [4.21, 3.96, 36.33], [2.68, 5.9, 34.92], [5.46, 3.89, 34.92], [5.6, 5.95, 34.92], [4.21, 3.96, 33.53], [1.35, 3.96, 33.48], [5.53, 5.9, 32.08], [2.6, 3.89, 32.08], [2.75, 5.95, 32.08], [1.34, 3.96, 30.69], [4.2, 3.96, 30.62], [2.67, 5.9, 29.25], [5.47, 3.9, 29.23], [5.61, 5.93, 29.2], [4.22, 3.89, 27.81], [1.36, 3.88, 27.82], [5.47, 5.91, 26.44], [2.62, 3.99, 26.35], [2.73, 5.92, 26.54], [1.26, 4.16, 25.12], [1.25, 0.01, 44.64], [5.54, 1.98, 43.58], [2.46, 0.0, 43.39], [2.87, 1.99, 43.48], [1.34, 0.01, 41.97], [4.27, 0.01, 42.08], [2.69, 1.96, 40.58], [5.45, 7.85, 40.64], [5.61, 2.0, 40.63], [4.21, 0.02, 39.22], [1.35, 0.02, 39.17], [5.53, 1.96, 37.77], [2.6, 7.83, 37.77], [2.75, 2.0, 37.77], [1.35, 0.02, 36.37], [4.21, 0.02, 36.33], [2.68, 1.96, 34.92], [5.46, 7.83, 34.92], [5.6, 2.0, 34.92], [4.21, 0.02, 33.53], [1.35, 0.02, 33.48], [5.53, 1.96, 32.08], [2.6, 7.83, 32.08], [2.75, 2.0, 32.08], [1.34, 7.89, 30.69], [4.2, 7.89, 30.62], [2.69, 1.96, 29.24], [5.47, 7.87, 29.23], [5.61, 1.99, 29.28], [4.22, 0.06, 27.81], [1.36, 0.07, 27.82], [5.59, 1.97, 26.45], [2.62, 7.83, 26.35], [2.76, 1.97, 26.1], [1.26, 7.67, 25.12]], "largest_force_eV_per_A": 0.03}, "notes_on_the_results": {"warnings": ["BaTiO₃'s bare levels, and so the dipole, are those of its partly filled plane, and may be far from a real surface's. So may the line-up, where the crystals hardly bond."]}, "run_times": ["structure search with the learned potential PET-MAD and D3 (140 atoms): 402 s on 16 vCPUs (AMD EPYC).", "r²SCAN+rVV10 potentials and edges of a bulk crystal in our DFT code, 2 runs (5 to 20 atoms): 8 to 13 s each on 16 vCPUs (AMD EPYC, Intel Xeon).", "HSE06 band edges of a bulk crystal in our DFT code (20 atoms): 14 s on 60 vCPUs (AMD EPYC).", "HSE06 band edges of a bulk crystal in our DFT code (5 atoms): 6 s on 16 vCPUs (AMD EPYC).", "r²SCAN+rVV10 relaxation of a slab in our DFT code, 3 runs (70 to 140 atoms): 60 to 554 s each on 16 vCPUs (AMD EPYC, Intel Xeon).", "r²SCAN+rVV10 single point of a slab in our DFT code, 3 runs (70 to 140 atoms): 43 to 166 s each on 16 vCPUs (Intel Xeon)."]}